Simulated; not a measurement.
{"material": "Fm-3m Au(100) on I4/mcm AgAuF₄(101)", "family": "metals on semiconductors and insulators", "design": {"substrate": "AgAuF4", "film": "Au", "fit": 1}, "method": "One abrupt interface between two stoichiometric slabs in vacuum, at 0 K, with the film strained to the substrate. Each crystal was relaxed beforehand in r²SCAN+rVV10 in VASP. The learned potential PET-MAD ranked its faces and endings, and with D3 chose the arrangement, and but for a ferromagnet set the film's thinning and inner displacements and each slab's far face, which DFT holds as they are. r²SCAN+rVV10 in our DFT code (PAW, 480 eV, dipole correction) relaxed up to 6 Å on each side of the interface, and the same atoms of each slab alone, for up to three pairs of endings. The values are those of the pair with the highest work of separation less what its two cuts cost in the potential. Band edges are those of the unstrained bulk crystals in HSE06, plus any spin–orbit shift from r²SCAN in VASP, lined up by the atoms' potentials in each slab's middle, and followed to the interface along any field there.", "check_against_measurements": {"summary": "The barriers were compared with published measurements on 249 pairs, whatever face was measured and with a pair's two barriers related by its measured gap, and were 0.45 eV off for electrons and 0.53 for holes (root mean square), with the largest misses on wide gaps. Their differences between two substrates under one metal beat predicting none, though for electrons only narrowly without the gaps of over 5 eV, but those between two metals on one substrate didn't: they were 0.44 eV off against 0.38, though 70% of those measured at 0.2 eV or more had the right sign. The works were compared with those of 62 pairs, mostly from liquid drops on ceramics or glass and then raised by 28% (the median by which the solid metals' calculated surface energies exceed their liquids' measured surface tensions), and were 0.76 J/m² too high on average, most of all on nitrides, SiC and diamond, and their differences were worse than predicting none (1.04 against 0.54 J/m²). The dipole is unchecked. Where two metals' barriers were calculated to differ by 0.65 eV or more, the measured difference was typically a third of that, so a ranking of metals is the calculation's, and may not hold in real contacts. The 25 electron barriers that were calculated at 0.6 eV or less, with 1.5 eV or more for holes, were 0.5 eV too low on average. About a fifth of the library was added after this comparison: most of its magnets, ordered alloys and semimetals, every crystal of over 24 atoms, and those with Pr, Nd or a noble gas. Eleven electron barriers with those metals, seven of them Cr's, were then 0.77 eV off, or 0.43 without Cr on BN, which was 2.2 eV too low. Three more were stopped unfinished.", "properties": {"electron barrier": {"bar": "missed, with an error in a change of substrate of 0.63 eV, against a bar of 0.40 and 1.31 for predicting no change", "least_change_taken_as_resolved": "0.65 eV"}, "hole barrier": {"bar": "missed, with an error in a change of substrate of 0.80 eV, against a bar of 0.40 and 1.71 for predicting no change", "least_change_taken_as_resolved": "0.8 eV"}}, "failed": {"a barrier's change between two metals on one substrate": "an error of 0.44 eV, against a bar of 0.40 and 0.38 for predicting no change", "work of separation": "an error in a change of 1.04 J/m², against a bar of 0.45 and 0.54 for predicting no change"}}, "warnings": ["AgAuF₄'s bare levels, and so the dipole, are those of its partly filled plane, and may be far from a real surface's.", "Nothing tests whether the two crystals would react, or whether this interface could be grown. Other faces, endings or oxygen contents can give very different values."], "caution": "Some of these results are doubtful; see the notes after them.", "substrate": {"formula": "AgAuF4", "space_group": "I4/mcm", "lattice_lengths_A": [5.623, 5.623, 10.803], "face": "(101)", "cells_in_the_ending": 2, "outer_planes_before_relaxing": "F, AuF at 1.4 Å, F at 1.7 Å, Ag₂F₂ at 2.6 Å", "hse06_gap_eV": 2.3, "spin_orbit_coupling_included": true, "bare_ionisation_energy_eV": 8.59, "bare_electron_affinity_eV": 6.29}, "film": {"formula": "Au", "space_group": "Fm-3m", "lattice_lengths_A": [4.112, 4.112, 4.112], "face": "(100)", "cells_in_the_ending": 1, "outer_planes_before_relaxing": "Au, Au at 2.1 Å", "bare_work_function_eV": 5.13}, "fit": "8 cells of Au(100) on 2 of AgAuF₄(101), with [03-1] along [1-1-1], in 68.5 Å² and 168 atoms; the film is strained by +4.7% and −3.3% in the plane and −1.5% along its normal", "values": {"electron_barrier_eV": 0.91, "hole_barrier_eV": 1.39, "work_of_separation_J_per_m2": 1.17, "shortest_distance_across_A": 2.18, "interface_dipole_eV": -2.07}, "standard_errors": {}, "definitions": {"electron_barrier_eV": "The substrate's conduction edge less the Fermi level.", "hole_barrier_eV": "The Fermi level less the substrate's valence edge.", "work_of_separation_J_per_m2": "The energy to part the interface into two relaxed slabs, with the film still strained.", "shortest_distance_across_A": "The shortest distance between an atom of the substrate and one of the film.", "interface_dipole_eV": "How far joining raises the film's levels against the substrate's, from where a common vacuum level puts them."}, "search": ["the learned potential PET-MAD, with D3's dispersion, relaxed 32 placings, and has a work of separation of 1.14 J/m² for this one", "AgAuF₄(101) is made neutral by a partly filled outer plane, and ends, before relaxing and in 2 cells of its face, in F, AuF at 1.4 Å, F at 1.7 Å, Ag₂F₂ at 2.6 Å"], "other_endings": [], "bonding": "shortest distance across 2.18 Å (Au–F, the film's atom first); contacts within 1.17 times their covalent radii and 0.7 Å of both atoms' shortest: Au–F 1.5 per nm² at 2.18 Å, Au–Au 5.8 per nm² at 2.65–2.78 Å, Au–Ag 4.4 per nm² at 2.78–3.12 Å", "structure": {"cell_A": [[2.812, 6.089, 0.0], [-8.435, 6.089, 0.0], [0.0, 0.0, 51.2]], "symbols": "F F Au F F F Ag Ag F F F Au Au F F F F Ag Ag F F F F Au Au F F F F Ag Ag F F F F Au Au F F F F Ag Ag F F F F Au Au F F F F Ag Ag F F F F Au Au F F F F Ag Ag F F F F Au Au F F F F Ag Ag F F F F Au Au F F F F Ag Ag F F F F Au Au F F F F Ag Ag F F F F Au Au F F F Ag Ag F F F Au F F Au Au Au Au Au Au Au Au Au Au Au Au Au Au Au Au Au Au Au Au Au Au Au Au Au Au Au Au Au Au Au Au Au Au Au Au Au Au Au Au Au Au Au Au Au Au Au Au", "substrate_atoms": 120, "positions_from_the_learned_potential_A": [[-4.51, 5.93, 6.63], [-4.56, 3.49, 7.81], [-5.53, 5.15, 8.02], [-6.52, 6.8, 8.28], [-1.24, 1.21, 8.97], [-3.78, 7.2, 9.11], [-2.95, 2.69, 9.22], [-5.6, 8.77, 9.24], [-3.83, 10.41, 9.43], [-3.68, 4.74, 10.3], [1.74, 4.8, 10.16], [-2.78, 6.44, 10.56], [-0.15, 0.43, 10.38], [-1.87, 8.13, 10.82], [0.8, 2.13, 10.6], [-1.89, 2.55, 11.51], [-4.68, 8.58, 11.52], [-5.69, 4.15, 11.72], [0.03, 4.1, 11.77], [-7.52, 5.78, 11.85], [-1.77, 5.68, 12.03], [-4.7, 6.14, 12.81], [0.96, 6.2, 12.81], [-5.64, 7.83, 13.03], [-0.02, 7.87, 13.04], [-3.82, 3.45, 13.26], [-6.58, 9.52, 13.27], [-0.98, 3.86, 14.04], [-3.79, 9.95, 14.04], [-2.81, 5.49, 14.3], [-5.62, 11.58, 14.3], [-6.61, 7.11, 14.56], [-0.98, 7.11, 14.56], [-3.79, 7.5, 15.31], [-0.98, 1.41, 15.31], [-2.81, 9.18, 15.55], [0.0, 3.09, 15.55], [-4.64, 4.77, 15.78], [0.98, 4.77, 15.78], [-1.83, 5.16, 16.53], [-4.64, 11.25, 16.53], [-5.62, 6.79, 16.79], [0.0, 6.79, 16.79], [0.98, 2.32, 17.06], [-1.83, 8.41, 17.06], [-4.64, 8.8, 17.81], [-1.83, 2.71, 17.81], [-5.62, 10.48, 18.04], [-2.81, 4.39, 18.04], [-3.79, 6.07, 18.27], [1.83, 6.07, 18.27], [-0.98, 6.46, 19.02], [-6.61, 6.46, 19.02], [-2.81, 8.08, 19.29], [0.0, 1.99, 19.29], [-6.61, 9.71, 19.55], [-3.79, 3.62, 19.55], [-3.79, 10.1, 20.3], [-0.98, 4.01, 20.3], [-5.62, 5.69, 20.54], [0.0, 5.69, 20.54], [-4.64, 7.37, 20.77], [0.98, 7.37, 20.77], [-1.83, 7.76, 21.52], [-7.45, 7.76, 21.52], [-5.62, 9.38, 21.78], [-2.81, 3.29, 21.78], [0.98, 4.91, 22.05], [-4.64, 4.91, 22.05], [-4.64, 11.39, 22.8], [-1.83, 5.3, 22.8], [0.0, 0.9, 23.03], [-2.81, 6.99, 23.03], [-3.79, 8.67, 23.26], [-0.98, 2.58, 23.26], [-3.79, 2.97, 24.01], [-6.61, 9.06, 24.01], [-5.62, 4.59, 24.28], [0.0, 4.59, 24.28], [1.83, 6.21, 24.54], [-3.79, 6.21, 24.54], [-6.61, 6.6, 25.29], [-0.98, 6.6, 25.29], [-5.62, 8.28, 25.52], [-2.81, 2.19, 25.52], [-4.64, 9.97, 25.76], [-1.83, 3.88, 25.76], [-4.64, 4.27, 26.51], [0.98, 4.27, 26.51], [-5.62, 11.98, 26.77], [-2.81, 5.89, 26.77], [-1.83, 1.42, 27.03], [-4.64, 7.51, 27.03], [-7.46, 7.94, 27.83], [-1.82, 7.95, 27.84], [0.02, 3.54, 28.05], [-2.78, 9.63, 28.05], [-6.58, 5.22, 28.25], [-0.93, 5.23, 28.28], [-3.71, 5.52, 29.01], [1.77, 5.59, 29.08], [-5.55, 7.24, 29.22], [0.03, 7.29, 29.39], [-0.92, 2.8, 29.6], [-3.75, 8.93, 29.58], [-6.5, 9.25, 30.43], [-3.7, 3.2, 30.44], [-5.64, 11.0, 30.6], [-2.79, 4.92, 30.62], [-7.55, 6.65, 30.72], [-1.82, 6.62, 30.79], [-4.55, 6.93, 31.35], [-0.04, 2.63, 31.88], [-2.92, 8.51, 31.84], [-1.82, 4.36, 32.23], [-4.55, 10.4, 32.12], [-4.58, 4.09, 32.93], [-6.16, 7.2, 32.72], [1.1, 4.43, 32.74], [-1.78, 1.34, 32.55], [-0.48, 7.09, 44.57], [0.93, 5.57, 42.56], [-0.48, 7.1, 40.52], [0.92, 5.57, 38.48], [-0.46, 7.09, 36.47], [0.91, 5.76, 34.43], [-3.29, 4.05, 44.57], [-1.89, 2.52, 42.56], [-3.29, 4.05, 40.52], [-1.88, 2.55, 38.49], [-3.3, 4.03, 36.4], [-1.9, 2.66, 34.38], [-3.29, 7.09, 44.57], [-1.89, 5.57, 42.56], [-3.29, 7.1, 40.52], [-1.88, 5.56, 38.5], [-3.28, 7.1, 36.49], [-1.88, 5.59, 34.41], [-3.29, 10.13, 44.57], [-1.89, 8.61, 42.56], [-3.29, 10.14, 40.52], [-1.88, 8.62, 38.48], [-3.28, 10.12, 36.43], [-1.87, 8.38, 34.4], [-6.1, 7.09, 44.57], [-4.7, 5.57, 42.56], [-6.1, 7.1, 40.52], [-4.69, 5.55, 38.47], [-6.09, 7.11, 36.5], [-4.66, 5.7, 34.5], [-6.1, 10.13, 44.57], [-4.7, 8.61, 42.56], [-6.1, 10.14, 40.52], [-4.69, 8.63, 38.5], [-6.1, 10.18, 36.43], [-4.64, 8.71, 34.42], [-0.48, 1.0, 44.57], [-7.51, 5.57, 42.56], [-0.48, 1.01, 40.52], [-7.5, 5.57, 38.5], [-0.49, 1.02, 36.49], [-7.52, 5.57, 34.47], [-0.48, 4.05, 44.57], [0.93, 2.52, 42.56], [-0.48, 4.05, 40.52], [0.93, 2.55, 38.48], [-0.48, 4.07, 36.41], [0.91, 2.5, 34.52]], "relaxed_positions_A": [[-4.51, 5.93, 6.63], [-4.56, 3.49, 7.81], [-5.53, 5.15, 8.02], [-6.52, 6.8, 8.28], [-1.24, 1.21, 8.97], [-3.78, 7.2, 9.11], [-2.95, 2.69, 9.22], [-5.6, 8.77, 9.24], [-3.83, 10.41, 9.43], [-3.68, 4.74, 10.3], [1.74, 4.8, 10.16], [-2.78, 6.44, 10.56], [-0.15, 0.43, 10.38], [-1.87, 8.13, 10.82], [0.8, 2.13, 10.6], [-1.89, 2.55, 11.51], [-4.68, 8.58, 11.52], [-5.69, 4.15, 11.72], [0.03, 4.1, 11.77], [-7.52, 5.78, 11.85], [-1.77, 5.68, 12.03], [-4.7, 6.14, 12.81], [0.96, 6.2, 12.81], [-5.64, 7.83, 13.03], [-0.02, 7.87, 13.04], [-3.82, 3.45, 13.26], [-6.58, 9.52, 13.27], [-0.98, 3.86, 14.04], [-3.79, 9.95, 14.04], [-2.81, 5.49, 14.3], [-5.62, 11.58, 14.3], [-6.61, 7.11, 14.56], [-0.98, 7.11, 14.56], [-3.79, 7.5, 15.31], [-0.98, 1.41, 15.31], [-2.81, 9.18, 15.55], [0.0, 3.09, 15.55], [-4.64, 4.77, 15.78], [0.98, 4.77, 15.78], [-1.83, 5.16, 16.53], [-4.64, 11.25, 16.53], [-5.62, 6.79, 16.79], [0.0, 6.79, 16.79], [0.98, 2.32, 17.06], [-1.83, 8.41, 17.06], [-4.64, 8.8, 17.81], [-1.83, 2.71, 17.81], [-5.62, 10.48, 18.04], [-2.81, 4.39, 18.04], [-3.79, 6.07, 18.27], [1.83, 6.07, 18.27], [-0.98, 6.46, 19.02], [-6.61, 6.46, 19.02], [-2.81, 8.08, 19.29], [0.0, 1.99, 19.29], [-6.61, 9.71, 19.55], [-3.79, 3.62, 19.55], [-3.79, 10.1, 20.3], [-0.98, 4.01, 20.3], [-5.62, 5.69, 20.54], [0.0, 5.69, 20.54], [-4.64, 7.37, 20.77], [0.98, 7.37, 20.77], [-1.83, 7.76, 21.52], [-7.45, 7.76, 21.52], [-5.62, 9.38, 21.78], [-2.81, 3.29, 21.78], [0.98, 4.91, 22.05], [-4.64, 4.91, 22.05], [-4.64, 11.39, 22.8], [-1.83, 5.3, 22.8], [0.0, 0.9, 23.03], [-2.81, 6.99, 23.03], [-3.79, 8.67, 23.26], [-0.98, 2.58, 23.26], [-3.79, 2.97, 24.01], [-6.61, 9.06, 24.01], [-5.62, 4.59, 24.28], [0.0, 4.59, 24.28], [1.83, 6.21, 24.54], [-3.79, 6.21, 24.54], [-6.61, 6.6, 25.29], [-0.98, 6.6, 25.29], [-5.62, 8.28, 25.52], [-2.81, 2.19, 25.52], [-4.64, 9.97, 25.76], [-1.83, 3.88, 25.76], [-4.64, 4.27, 26.51], [0.98, 4.27, 26.51], [-5.62, 11.98, 26.77], [-2.81, 5.89, 26.77], [-1.83, 1.42, 27.03], [-4.64, 7.51, 27.03], [-7.46, 7.94, 27.81], [-1.82, 7.95, 27.84], [0.02, 3.54, 28.04], [-2.79, 9.62, 28.04], [-6.6, 5.2, 28.24], [-0.94, 5.22, 28.27], [-3.74, 5.55, 28.98], [1.75, 5.62, 29.07], [-5.6, 7.23, 29.22], [0.02, 7.28, 29.39], [-0.94, 2.8, 29.58], [-3.76, 8.91, 29.56], [-6.52, 9.26, 30.35], [-3.73, 3.21, 30.37], [-5.65, 10.99, 30.56], [-2.82, 4.93, 30.58], [-7.56, 6.63, 30.73], [-1.85, 6.62, 30.76], [-4.57, 6.92, 31.3], [-0.05, 2.65, 31.87], [-2.93, 8.5, 31.83], [-1.85, 4.34, 32.16], [-4.58, 10.33, 32.05], [-4.6, 4.1, 32.88], [-6.14, 7.22, 32.72], [1.09, 4.44, 32.65], [-1.78, 1.33, 32.48], [-0.46, 7.08, 44.49], [0.95, 5.56, 42.48], [-0.46, 7.09, 40.44], [0.94, 5.57, 38.44], [-0.44, 7.08, 36.42], [0.94, 5.74, 34.4], [-3.27, 4.04, 44.49], [-1.87, 2.52, 42.48], [-3.27, 4.05, 40.44], [-1.86, 2.55, 38.43], [-3.28, 4.02, 36.36], [-1.9, 2.65, 34.36], [-3.27, 7.08, 44.49], [-1.87, 5.56, 42.48], [-3.27, 7.09, 40.44], [-1.86, 5.55, 38.44], [-3.25, 7.09, 36.45], [-1.86, 5.58, 34.39], [-3.27, 10.13, 44.49], [-1.87, 8.61, 42.48], [-3.27, 10.13, 40.44], [-1.86, 8.61, 38.43], [-3.25, 10.12, 36.39], [-1.85, 8.38, 34.4], [-6.08, 7.08, 44.49], [-4.68, 5.56, 42.48], [-6.08, 7.09, 40.44], [-4.67, 5.54, 38.41], [-6.07, 7.1, 36.46], [-4.63, 5.7, 34.48], [-6.08, 10.13, 44.49], [-4.68, 8.61, 42.48], [-6.08, 10.13, 40.44], [-4.68, 8.63, 38.43], [-6.09, 10.19, 36.39], [-4.64, 8.71, 34.44], [-0.46, 1.0, 44.49], [-7.49, 5.56, 42.48], [-0.46, 1.0, 40.44], [-7.48, 5.56, 38.44], [-0.48, 1.0, 36.44], [-7.49, 5.56, 34.43], [-0.46, 4.04, 44.49], [0.95, 2.52, 42.48], [-0.46, 4.05, 40.44], [0.95, 2.54, 38.41], [-0.46, 4.06, 36.38], [0.9, 2.49, 34.52]], "largest_force_eV_per_A": 0.028}, "notes_on_the_results": {"known_limit": "The crystals have begun to react or mix, which the values include, where atoms have lost at least half of their shortest bonds to their own crystal and are bonded to the other: 1 Au of AgAuF₄ (from F to Au) and 1 F of AgAuF₄ (from Au to Au). Against measurements of liquid metals on crystals with a gap, this method's works of separation did worse than predicting no change. They are those of ideal, clean faces, and can be many times the measured ones, above all on diamond, SiC and nitrides. Our DFT code often warns that a k-mesh, which is shifted off Γ, lacks the crystal's symmetry. For 107 bulk crystals with that warning, the HSE06 gaps were within 0.1 eV of VASP's. Its effect on the slabs is untested. ", "warnings": ["The interface has rearranged, moving an atom of F in AgAuF₄ by 4.6 Å. The work includes that, and another search could end elsewhere."]}, "run_times": ["structure search with the learned potential PET-MAD and D3 (168 atoms): 733 s on 16 vCPUs (AMD EPYC).", "r²SCAN+rVV10 potentials and edges of a bulk crystal in our DFT code (12 atoms): 5 s on 16 vCPUs (AMD EPYC).", "HSE06 band edges of a bulk crystal in our DFT code (12 atoms): 8 s on 16 vCPUs (AMD EPYC).", "r²SCAN+rVV10 relaxation of a slab in our DFT code, 3 runs (48 to 168 atoms): 56 to 1,217 s each on 16 vCPUs (AMD EPYC, Intel Xeon).", "r²SCAN+rVV10 single point of a slab in our DFT code (168 atoms): 464 s on 60 vCPUs (AMD EPYC).", "r²SCAN+rVV10 single point of a slab in our DFT code, 2 runs (48 to 120 atoms): 50 to 222 s each on 16 vCPUs (AMD EPYC)."]}